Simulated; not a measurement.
{"formula": "Y2Pd4GaSn3", "space_group": "P-4m2", "property": "plasma frequency and Fermi velocity", "method": {"name": "r²SCAN", "program": "The DFT code and BoltzTraP2 26.3.1", "known_error": "In our tests on 28 metals, its plasma frequencies missed the measured ones by 13% in the median and were mostly too high, most of all in the magnets Fe and FeSn, at 1.7 and 2.6 times the measured."}, "notes": ["BoltzTraP2 interpolated the bands from 1632 irreducible k-points. The sums over the Fermi surface are at 300 K, without spin–orbit coupling. The plasma frequency is Drude's, unscreened. All electrons are taken to have one mean free path λ, which isn't calculated. Correlations that make electrons heavier are left out."], "structure": {"cell": {"a": 4.364, "c": 10.905}, "sites": [["Y", "2g", 0, 0.5, 0.2556], ["Pd", "1a", 0, 0, 0], ["Pd", "1b", 0.5, 0.5, 0], ["Pd", "2g", 0, 0.5, 0.6294], ["Ga", "1c", 0.5, 0.5, 0.5], ["Sn", "1d", 0, 0, 0.5], ["Sn", "2g", 0, 0.5, 0.8645]], "relaxed_in": "r²SCAN", "starting_structure": "a guess, made by putting other elements into a known structure and scaling its cell"}, "values": {"plasma_frequency_eV": 4.79, "rms_fermi_velocity_1e5_m_per_s": 6.17, "resistivity_times_mean_free_path_1e-16_ohm_m2": 13.8, "lowest_plasma_frequency_eV": 3.75, "highest_plasma_frequency_eV": 5.23, "resistivity_times_mean_free_path_along_best_axis_1e-16_ohm_m2": 11.6, "resistivity_times_mean_free_path_along_worst_axis_1e-16_ohm_m2": 22.5}, "ground_state": {"method": "r²SCAN", "program": "dft", "energy_above_hull_meV_per_atom": 63, "magnetic_order": "none"}, "notes_on_the_results": {"notes": ["The plasma frequency is 5.23 eV in the ab plane and 3.75 along c, with a root mean square of 4.79. On their own k-mesh, these sums have 0.48 states per eV and atom at the Fermi level.", "The resistivity times λ is 11.6 × 10⁻¹⁶ Ω m² in the ab plane and 22.5 along c, with a harmonic mean of 13.8."]}, "run_times": {"this_property": ["r²SCAN single point with band energies (10 atoms, 256 k-points, bands at 50 k-points): 58 s on 4 vCPUs (Intel Xeon).", "r²SCAN single point with band energies, 9 runs (10 atoms, 256 k-points): from 12 s (bands at 105 k-points) to 62 s (bands at 816 k-points) on 16 vCPUs, summing to 5.5 min.", "BoltzTraP2, band interpolation and Boltzmann transport, 5 runs (10 atoms, 7 bands): from 5 s (50 irreducible k-points) to 23 s (1,632 irreducible k-points) on 4 vCPUs (AMD EPYC), summing to 47 s.", "Together these used 95 vCPU-minutes."]}}